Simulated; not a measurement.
{"formula": "Pd5Zn2In", "space_group": "I4/mmm", "property": "Bader charges", "method": {"name": "r²SCAN, with Bader's analysis of the density", "program": "our DFT code", "known_error": "In our tests on over 100 crystals, our DFT code's and VASP's mean charges of an element differed by 0.01 e in the median, and by about 0.3 e at most, in perchlorates, where our DFT code's match a calculation with all the electrons."}, "notes": ["Sites are numbered by element in the order of the structure's list, and are given only where an element's atoms differ by 0.05 e or more.", "A Bader charge is not an oxidation state: in a salt it's usually smaller, and in an alloy it also counts how the atoms share the space.", "Our own script averages the atoms' charges, and gives any maximum of the density on a bond between two like atoms of a non-metal or metalloid to those atoms.", "Electrons between the atoms, as in an electride, count as an atom's unless the density has a maximum there."], "values": {"mean_charges_e": {"Pd": -0.36, "Zn": 0.49, "In": 0.81}, "charges_of_unlike_sites_e": {"Pd1": -0.29, "Pd2": -0.37}, "mean_basin_volumes_Å3": {"Pd": 16.5, "Zn": 10.9, "In": 15.1}}, "structure": {"cell": {"a": 4.094, "c": 14.259}, "sites": [["Pd", "2a", 0, 0, 0], ["Pd", "8g", 0, 0.5, 0.1374], ["Zn", "4e", 0, 0, 0.2486], ["In", "2b", 0, 0, 0.5]], "relaxed_in": "r²SCAN", "starting_structure": "a guess, made by putting other elements into another crystal's structure, and relaxing or resizing it with learned potentials"}, "ground_state": {"method": "r²SCAN", "program": "our DFT code", "energy_above_hull_meV_per_atom": 0, "magnetic_order": "none"}, "run_times": {"this_property": ["Our DFT code, r²SCAN single point with Bader charges (8 atoms, 800 k-points): 23 s on 4 vCPUs (AMD EPYC)."]}}